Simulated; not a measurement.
{"property": "how strain changes a point defect's energies", "host": "α-Al2O3", "formula": "Al2O3", "defect": "Ta on a site of Al", "symbol": "Ta_Al", "method": "Plane-wave PAW DFT, in a supercell of 190 sites with one k-point away from Γ, Gaussian smearing of 0.01 eV and no symmetry, at 0 K and without vibrations, dispersion or spin–orbit coupling. Each charge starts from its own lowest site, structure and spin, which a search of many sites, rebonded shapes and random moves had found in r²SCAN and HSE06, without strain. HSE06 relaxed the atoms to 0.005 eV/Å without strain, and to 0.01 at each strain of the series. DD-r²SCAN and r²SCAN each moved the atoms again, without strain. Each method has its own lattice and elastic constants, and its cutoff's middle is 510 eV in HSE06, 570 eV in DD-r²SCAN and 570 eV in r²SCAN. DD-r²SCAN is a dielectric-dependent global hybrid on r²SCAN, whose 32.2% of exact exchange is the inverse of r²SCAN's optical permittivity. G₀W₀ gives only the slope of the host's gap, on r²SCAN's orbitals and lattice and among 4×4×4 k-points. Each relaxed cell was searched for lower electronic states, with an open shell's net spin held. A strained one starts from the unstrained structure and magnetic order, so another form may come lower under strain. Dipoles come from the stress less the perfect supercell's, averaged over the defect's own symmetry. Charged formation energies have Kumagai and Oba's correction, with r²SCAN's static permittivity and its slope in the strain. Their dipoles take the band edge's own slope, in place of the program's estimated offset.", "known_error": "Against measurements, and as a share of their mean size, HSE06 missed the volumes of 12 dopants in Si, Ge, GaAs and diamond by 20% on average, the pressure shifts of 16 levels in Si, Ge, GaAs and InP by 19%, and the traceless dipoles of 6 defects in Si and diamond by 26%, with every clear sign right. Most of those levels' shifts are largely the band's own. No other host was checked, and so no oxide or nitride.", "definitions": "Strain and stress are positive in tension. The conventional cell's a lies along x and its b in the plane of x and y, and tensors are listed as xx, yy, zz, yz, xz and xy. The elastic dipole is minus the formation energy's slope in the strain, with the atoms' chemical potentials fixed. The relaxation volume is that energy's slope in the pressure, where 1 Å³ is 6.24 meV/GPa. It's the crystal's change of volume at a fixed number of sites. An atom's listed neighbours are only its nearest, and may leave out bonds that are over about a tenth longer. A charged defect's values depend on where its electrons go, and have the Fermi level tied to the valence band's top unless they name the conduction band. Where a strain splits either edge, dipoles and slopes take its mean, while the series takes the highest valence state and the lowest conduction one. Under biaxial strain the crystal is a film on the named plane with a free face, and under uniaxial stress a bar along the named direction with free sides, both by linear elasticity. Slopes are for the printed orientation under each equivalent plane or direction. The series takes at each sign the one that lowers the energy most, as if the defect could turn. Each charge is oriented and turned by itself, so the difference of two charges' printed slopes needn't be a level's. The values hold only for the printed form and its copies under the host's symmetry. Any form on an unlike site or along an unlike bond wasn't strained, though it can lie close in energy and have slopes of the other sign.", "notes": ["By the search it can also take the charge -4, -2 and -1, at which it wasn't strained.", "All the methods share a supercell and k-point that needn't have the host's symmetry. Where an unpaired electron has nearly equal orbitals to choose from, that can pick one or turn the dipole."], "host_crystal": {"space_group": "R-3c", "a_b_c_Å": {"HSE06": [4.753, 4.753, 12.98], "DD-r²SCAN": [4.719, 4.719, 12.89], "r²SCAN": [4.759, 4.759, 12.996]}, "volume_per_atom_Å3": {"HSE06": 8.46, "DD-r²SCAN": 8.29, "r²SCAN": 8.5}, "bulk_modulus_GPa": {"HSE06": 258, "DD-r²SCAN": 277, "r²SCAN": 255}, "elastic_constants_in_HSE06_GPa": {"C11": 500, "C12": 166, "C13": 121, "C14": 21, "C24": -21, "C33": 503, "C44": 150, "C56": 21, "C66": 167}, "band_gap_eV": {"HSE06": 8.17, "DD-r²SCAN": 10.51, "r²SCAN": 7.15}, "gap_under_pressure_meV_per_GPa": {"HSE06": 51.3, "DD-r²SCAN": 50.2, "r²SCAN": 49.6, "G₀W₀": 56.8}, "dipole_to_add_per_unit_charge_for_the_conduction_band_in_HSE06_eV": [17.6, 17.6, 5.3, 0.0, 0.0, 0.0]}, "states": [{"charge": 2, "net_spin_μB": 0, "structure_in_HSE06": {"point_group_within_0.1_Å": "3", "in_words": "One Ta has 6 O at 1.90 to 2.03 Å, and lies on a site of Al, which in the perfect crystal has 6 neighbours at a mean 1.91 Å.", "nearest_atoms_Å": ["Ta 0.00 0.00 0.00", "O -0.79 1.52 0.82", "O -0.92 -1.44 0.82", "O 1.71 -0.08 0.82", "O 0.77 -1.27 -1.38", "O -1.48 -0.04 -1.38", "O 0.71 1.30 -1.38"]}, "Bader_charges_and_volumes_in_HSE06": "Ta +3.11 e and 8.4 Å³; the perfect host's Al +2.59 e and 3.1 Å³; the perfect host's O -1.72 e and 12.0 Å³", "elastic_dipole_eV": {"HSE06": [10.4, 10.4, 25.8, 0.0, 0.0, 0.0], "DD-r²SCAN": [11.3, 11.3, 26.8, 0.0, 0.0, 0.0], "r²SCAN": [10.5, 10.5, 26.2, 0.0, 0.0, 0.0]}, "relaxation_volume_Å3": {"HSE06": 9.9, "DD-r²SCAN": 9.7, "r²SCAN": 10.1}, "relaxation_volume_with_the_Fermi_level_at_the_conduction_band_Å3": {"HSE06": 26.3, "DD-r²SCAN": 25.8, "r²SCAN": 26.0}, "slopes_of_the_formation_energy": {"meV_per_%_of_biaxial_strain": {"(0 0 1)": {"HSE06": -84, "DD-r²SCAN": -97, "r²SCAN": -87}}, "meV_per_%_of_strain_under_uniaxial_stress": {"[1 0 0], [0 1 0], [1 1 0]": {"HSE06": -29, "DD-r²SCAN": -34, "r²SCAN": -31}}}}, {"charge": 1, "net_spin_μB": 1, "structure_in_HSE06": {"point_group_within_0.04_Å": "1", "in_words": "One Ta has 6 O at 1.91 to 2.09 Å, and lies on a site of Al, which in the perfect crystal has 6 neighbours at a mean 1.91 Å. The largest moments, in μB, are 0.72 on Ta.", "nearest_atoms_Å": ["Ta 0.00 0.00 0.00", "O -0.76 1.54 0.83", "O -0.95 -1.54 0.83", "O 1.82 -0.14 0.84", "O 0.80 -1.29 -1.40", "O -1.49 -0.08 -1.43", "O 0.77 1.31 -1.43"]}, "Bader_charges_and_volumes_in_HSE06": "Ta +2.64 e and 9.8 Å³", "elastic_dipole_eV": {"HSE06": [13.5, 13.0, 19.3, -1.2, -0.2, 1.6], "DD-r²SCAN": [14.7, 14.2, 20.2, -1.3, -0.1, 1.6], "r²SCAN": [13.7, 13.0, 19.2, -1.3, -0.2, 1.6]}, "relaxation_volume_Å3": {"HSE06": 9.6, "DD-r²SCAN": 9.6, "r²SCAN": 9.7}, "relaxation_volume_with_the_Fermi_level_at_the_conduction_band_Å3": {"HSE06": 17.8, "DD-r²SCAN": 17.6, "r²SCAN": 17.6}, "slopes_of_the_formation_energy": {"meV_per_%_of_biaxial_strain": {"(0 0 1)": {"HSE06": -172, "DD-r²SCAN": -192, "r²SCAN": -176}}, "meV_per_%_of_strain_under_uniaxial_stress": {"[1 0 0]": {"HSE06": -66, "DD-r²SCAN": -74, "r²SCAN": -69}, "[0 1 0]": {"HSE06": -39, "DD-r²SCAN": -47, "r²SCAN": -40}, "[1 1 0]": {"HSE06": -75, "DD-r²SCAN": -83, "r²SCAN": -78}}}}, {"charge": 0, "net_spin_μB": 2, "structure_in_HSE06": {"point_group_within_0.04_Å": "3", "in_words": "One Ta has 6 O at 2.04 to 2.12 Å and 4 Al at 2.78 to 2.85 Å, and lies on a site of Al, which in the perfect crystal has 6 neighbours at a mean 1.91 Å. The largest moments, in μB, are 1.42 on Ta.", "nearest_atoms_Å": ["Ta 0.00 0.00 0.00", "O -0.82 1.67 0.84", "O 1.85 -0.12 0.84", "O -1.03 -1.55 0.84", "O 0.79 -1.30 -1.47", "O -1.52 -0.03 -1.47", "O 0.73 1.33 -1.47", "Al 0.00 0.00 -2.78", "Al -0.01 2.80 -0.54", "Al 2.42 -1.39 -0.54", "Al -2.42 -1.40 -0.54"]}, "Bader_charges_and_volumes_in_HSE06": "Ta +2.12 e and 11.3 Å³", "elastic_dipole_eV": {"HSE06": [17.9, 17.9, 15.9, 0.0, 0.0, 0.0], "DD-r²SCAN": [19.6, 19.6, 16.5, 0.0, 0.0, 0.0], "r²SCAN": [18.1, 18.1, 15.2, 0.0, 0.0, 0.0]}, "relaxation_volume_Å3": {"HSE06": 10.7, "DD-r²SCAN": 10.7, "r²SCAN": 10.7}, "slopes_of_the_formation_energy": {"meV_per_%_of_biaxial_strain": {"(0 0 1)": {"HSE06": -282, "DD-r²SCAN": -313, "r²SCAN": -289}}, "meV_per_%_of_strain_under_uniaxial_stress": {"[1 0 0], [0 1 0], [1 1 0]": {"HSE06": -99, "DD-r²SCAN": -110, "r²SCAN": -102}}}}], "levels": [{"transition": "(+2/+1)", "above_the_valence_band_eV": {"HSE06": 4.42, "DD-r²SCAN": 5.33, "r²SCAN": 3.71}, "growth_of_its_distance_from_the_valence_band_meV_per_GPa": {"HSE06": -2, "DD-r²SCAN": -1, "r²SCAN": -3}, "growth_of_its_distance_from_the_conduction_band_meV_per_GPa": {"HSE06": 53, "DD-r²SCAN": 51, "r²SCAN": 52}}, {"transition": "(+1/0)", "above_the_valence_band_eV": {"HSE06": 5.53, "DD-r²SCAN": 6.53, "r²SCAN": 4.75}, "growth_of_its_distance_from_the_valence_band_meV_per_GPa": {"HSE06": 7, "DD-r²SCAN": 7, "r²SCAN": 6}, "growth_of_its_distance_from_the_conduction_band_meV_per_GPa": {"HSE06": 44, "DD-r²SCAN": 43, "r²SCAN": 43}}], "agreement_of_the_methods": "Each of the defect's volumes and slopes has 3 methods. Of the 16 that aren't close to zero, they agree on every sign, and their range is a median 10% of the largest size. They agree on the order of the charges' volumes.", "series_in_HSE06": {"hydrostatic_pressure": {"volume_change_%": [-1.5, 0.0, 1.5], "pressure_GPa": [3.99, 0.0, -3.74], "band_gap_eV": [8.369, 8.17, 7.973], "charge_+2": {"change_in_formation_energy_meV": [242, 0, -235], "the_same_at_the_conduction_band_meV": [640, 0, -629], "mean_distance_from_Ta_to_its_6_nearest_O_Å": [1.958, 1.963, 1.968]}, "charge_+1": {"change_in_formation_energy_meV": [235, 0, -226], "the_same_at_the_conduction_band_meV": [434, 0, -424], "mean_distance_from_Ta_to_its_6_nearest_O_Å": [2.014, 2.02, 2.027]}, "charge_0": {"change_in_formation_energy_meV": [262, 0, -254], "mean_distance_from_Ta_to_its_6_nearest_O_Å": [2.07, 2.078, 2.086]}, "(+2/+1)_above_the_valence_band_eV": [4.414, 4.421, 4.429], "(+1/0)_above_the_valence_band_eV": [5.561, 5.533, 5.506]}, "biaxial_strain_on_(0 0 1)": {"strain_%": [-2.0, -1.0, 0.0, 1.0, 2.0], "stress_GPa": [-13.01, -6.29, 0.0, 5.88, 11.37], "volume_change_per_unit_strain": 1.52, "band_gap_eV": [8.594, 8.408, 8.17, 7.843, 7.519], "rise_of_the_valence_top_beyond_its_mean_slope_meV": [222, 88, 0, -2, -6], "charge_+2": {"change_in_formation_energy_meV": [626, 262, 0, -81, -162], "the_same_at_the_conduction_band_meV": [1474, 737, 0, -735, -1464], "mean_distance_from_Ta_to_its_6_nearest_O_Å": [1.951, 1.957, 1.963, 1.969, 1.975]}, "charge_+1": {"change_in_formation_energy_meV": [572, 260, 0, -171, -342], "the_same_at_the_conduction_band_meV": [996, 498, 0, -498, -993], "mean_distance_from_Ta_to_its_6_nearest_O_Å": [2.004, 2.012, 2.02, 2.028, 2.036]}, "charge_0": {"change_in_formation_energy_meV": [568, 283, 0, -280, -555], "mean_distance_from_Ta_to_its_6_nearest_O_Å": [2.058, 2.068, 2.078, 2.088, 2.097]}, "(+2/+1)_above_the_valence_band_eV": [4.367, 4.42, 4.421, 4.331, 4.241], "(+1/0)_above_the_valence_band_eV": [5.529, 5.556, 5.533, 5.424, 5.32]}, "uniaxial_stress_along_[1 0 0]_unless_another_is_named": {"strain_%": [-1.0, 0.0, 1.0], "stress_GPa": [-4.3, 0.0, 4.23], "volume_change_per_unit_strain": 0.53, "band_gap_eV": [8.242, 8.17, 8.053], "rise_of_the_valence_top_beyond_its_mean_slope_meV": [40, 0, 0], "charge_+2": {"change_in_formation_energy_meV": [108, 0, -30], "the_same_at_the_conduction_band_meV": [252, 0, -264], "mean_distance_from_Ta_to_its_6_nearest_O_Å": [1.961, 1.963, 1.965]}, "charge_+1": {"direction": ["[0 1 0]", null, "[1 1 0]"], "change_in_formation_energy_meV": [78, 0, -76], "the_same_at_the_conduction_band_meV": [150, 0, -193], "mean_distance_from_Ta_to_its_6_nearest_O_Å": [2.017, 2.02, 2.023]}, "charge_0": {"change_in_formation_energy_meV": [93, 0, -114], "mean_distance_from_Ta_to_its_6_nearest_O_Å": [2.074, 2.078, 2.081]}, "(+2/+1)_above_the_valence_band_eV": [4.391, 4.421, 4.375], "(+1/0)_above_the_valence_band_eV": [5.548, 5.533, 5.495]}}, "run_times": ["HSE06 relaxation and search for lower states of the perfect supercell, in the DFT code (190 atoms): 35 s on one H200.", "HSE06 relaxation and search for lower states, in the DFT code, 3 runs (190 atoms): 26 to 69 s each on one H100.", "HSE06 relaxations and searches for lower states under strain of the perfect supercell, in the DFT code (190 atoms): 43 s on one H100.", "HSE06 relaxations and searches for lower states under strain of the perfect supercell, in the DFT code, 4 runs (190 atoms): 38 to 74 s each on one H200.", "HSE06 relaxations and searches for lower states under strain, in the DFT code, 3 runs (190 atoms): 190 to 430 s each on one H100.", "DD-r²SCAN relaxation and search for lower states of the perfect supercell, in the DFT code (190 atoms): 36 s on one H200.", "DD-r²SCAN relaxation and search for lower states, in the DFT code, 3 runs (190 atoms): 40 to 83 s each on one H100.", "r²SCAN relaxation and search for lower states of the perfect supercell, in the DFT code (190 atoms): 118 s on 8 vCPUs (AMD EPYC).", "r²SCAN relaxation and search for lower states, in the DFT code, 3 runs (190 atoms): 324 to 1,115 s each on 8 vCPUs (AMD EPYC, Intel Xeon)."]}